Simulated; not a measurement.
{"formula": "BaSc2(P2O7)2", "space_group": "P-1", "property": "lattice thermal conductivity", "of": {"temperature_K": 300}, "method": {"name": "the phonons' Boltzmann equation with three-phonon, four-phonon and isotope scattering, and wave-like tunnelling between branches, on forces from r²SCAN", "program": "The DFT code, phono3py 4.13 and FourPhonon 1.3, with our own scripts for the force constants", "known_error": "In our test of r²SCAN near 300 K on 44 crystals that are bonded in three dimensions, it lay typically 13% above single crystals' measured values and 50% above polycrystals', and one in ten was off by a factor of 2."}, "notes": ["The crystal is taken as perfectly ordered, and any mixing of its elements on one kind of site, as in a solid solution, would usually lower the conductivity, and greatly if their masses differ widely.", "The conductivity is a mean over directions, for the perfect lattice as it is at 0 K, whether or not that survives to this temperature.", "The force constants were fitted to the forces in 142 randomly displaced supercells, with Born charges found by perturbation theory with r²SCAN.", "The strongest bonds set the cubic forces' share, which says little of a loosely held atom.", "The carriers' medians are weighted by the heat that each mode carries, and that of the free path needn't be the product of the other two. These medians follow whichever modes still carry the heat, so more scattering can raise them.", "Branches are counted from the lowest at each wavevector.", "The phonons' mesh has 343 wavevectors, and a listed mode's share of the heat is that of all its equivalent wavevectors together. The modes nearest Γ also stand for the longer waves that the mesh misses, so their shares, and those of the lowest frequencies, depend on the mesh.", "Tunnelling between branches is in the conductivity, and is left out of the shares of the heat and of the medians.", "Wavevectors q are in the reciprocal axes of the conventional cell.", "The remaining notes are on the crystal's structure and ground state.", "The gap in r²SCAN is typically 20 to 30% too narrow, by our tests."], "values": {"conductivity_W_per_m_K": 2.4, "conductivity_by_axis_W_per_m_K": {"a": 2.5, "b": 2.2, "c": 2.5}, "principal_conductivities_W_per_m_K": [2.1, 2.4, 2.6], "isotopically_pure_conductivity_W_per_m_K": 2.4, "conductivity_in_100_nm_grains_W_per_m_K": 2.0, "conductivity_by_axis_within_one_100_nm_grain_W_per_m_K": {"a": 2.2, "b": 1.9, "c": 1.8}, "frequency_below_which_heat_is_carried_in_100_nm_grains_cm-1": {"50%": 95, "90%": 329}, "percent_of_heat_by_the_lowest_three_branches_in_100_nm_grains": 41, "lattice_thermal_diffusivity_mm2_per_s": 1.3, "isochoric_heat_capacity_MJ_per_m3_K": 1.86, "heat_carriers": {"median_free_path_nm": 7.6, "median_speed_km_per_s": 2.5, "median_lifetime_ps": 3.6, "percent_of_heat_capacity_that_carries_half_the_heat": 2.1}, "frequency_below_which_heat_is_carried_cm-1": {"50%": 75, "90%": 297}, "percent_of_heat_by_frequency_cm-1": {"0 to 50": 34, "50 to 100": 27, "100 to 150": 14, "150 to 200": 6, "200 to 250": 6, "250 to 300": 4, "300 to 350": 3, "350 to 400": 2, "over 400": 5}, "percent_of_heat_by_branch": {"1": 12, "2": 20, "3": 19, "4": 6, "5": 4, "6": 4, "7 to 63": 35}, "modes_that_carry_the_most_heat": [{"branch": 2, "at": "q = (0, 0, 1/7)", "equivalent_wavevectors": 2, "frequency_cm-1": 20, "speed_km_per_s": 3.2, "lifetime_ps": 69, "percent_of_heat": 3.8}, {"branch": 1, "at": "q = (0, 0, 1/7)", "equivalent_wavevectors": 2, "frequency_cm-1": 18, "speed_km_per_s": 2.7, "lifetime_ps": 91, "percent_of_heat": 3.7}, {"branch": 3, "at": "q = (0, 0, 1/7)", "equivalent_wavevectors": 2, "frequency_cm-1": 33, "speed_km_per_s": 5.0, "lifetime_ps": 26, "percent_of_heat": 3.6}, {"branch": 2, "at": "q = (1/7, 0, −1/7)", "equivalent_wavevectors": 2, "frequency_cm-1": 30, "speed_km_per_s": 3.5, "lifetime_ps": 25, "percent_of_heat": 2.1}, {"branch": 1, "at": "q = (1/7, 0, 0)", "equivalent_wavevectors": 2, "frequency_cm-1": 25, "speed_km_per_s": 3.4, "lifetime_ps": 22, "percent_of_heat": 1.8}, {"branch": 2, "at": "q = (0, 1/7, −1/7)", "equivalent_wavevectors": 2, "frequency_cm-1": 33, "speed_km_per_s": 3.5, "lifetime_ps": 23, "percent_of_heat": 1.8}, {"branch": 1, "at": "q = (1/7, −1/7, 0)", "equivalent_wavevectors": 2, "frequency_cm-1": 28, "speed_km_per_s": 2.7, "lifetime_ps": 26, "percent_of_heat": 1.4}, {"branch": 3, "at": "q = (0, 1/7, 0)", "equivalent_wavevectors": 2, "frequency_cm-1": 49, "speed_km_per_s": 5.1, "lifetime_ps": 7.3, "percent_of_heat": 1.4}], "heat_capacity_weighted_anharmonic_linewidth_percent_of_frequency": 2.0, "cubic_forces_at_classical_thermal_displacements_percent_of_harmonic": 13, "four_phonon_percent_of_heat_carrying_phonons_scattering": 11, "tunnelling_percent_of_conductivity": 13}, "structure": {"cell": {"a": 6.342, "b": 6.43, "c": 8.031, "alpha": 95.88, "beta": 100.57, "gamma": 107.18}, "sites": [["Ba", "1a", 0, 0, 0], ["Sc", "2i", 0.3784, 0.6961, 0.2279], ["P", "2i", 0.1865, 0.4703, 0.8099], ["P", "2i", 0.4734, 0.2476, 0.3324], ["O", "2i", 0.0573, 0.6689, 0.2638], ["O", "2i", 0.2161, 0.6459, 0.9625], ["O", "2i", 0.2732, 0.5992, 0.6623], ["O", "2i", 0.3094, 0.3569, 0.244], ["O", "2i", 0.326, 0.3168, 0.851], ["O", "2i", 0.4287, 0.0276, 0.2184], ["O", "2i", 0.4661, 0.2311, 0.5163]], "relaxed_in": "r²SCAN", "starting_structure": "a guess, made by putting other elements into another crystal's structure, and relaxing or resizing it with learned potentials"}, "ground_state": {"method": "r²SCAN", "program": "dft", "energy_above_hull_meV_per_atom": 0, "magnetic_order": "none"}, "notes_on_the_results": {"notes": ["The direction of the lowest principal value lies 13° from the normal to a and c.", "The conductivity would be 12% higher without four-phonon scattering, and unchanged in the relaxation-time approximation.", "Our own correction for the longest sound waves, which phono3py's mesh samples poorly, gives 10% of the conductivity.", "The grains' walls are taken to scatter every phonon. The conductivity in grains includes 0.30 W/(m K) of tunnelling, which was calculated again with the walls' scattering added to the modes' widths. The values by axis within one grain include tunnelling.", "Tunnelling isn't calculated again for the mean values without four-phonon scattering and with one isotope of each element, but is held at 0.30 W/(m K).", "By the fitted force constants, the lowest optical mode at Γ is 58 cm⁻¹, with 76% of its kinetic energy on Ba and 13% on O; and the lowest mode of the waves that double the cell, at q = (0, 0, 1/2), is 38 cm⁻¹, moving the atoms mostly along a, with 64% of its kinetic energy on Ba and 19% on O. Under 40 cm⁻¹ the fit can be off by tens of cm⁻¹, and can hide a weak instability. A mode can be low because its atoms are heavy, so these shares needn't show which atom is held most loosely.", "A separate calculation of its harmonic spectrum, by frozen waves, found no imaginary mode at its own wavevectors."]}, "run_times": {"this_property": ["Drawing of randomly displaced supercells: 5 s on 4 vCPUs (AMD EPYC).", "r²SCAN single point, 114 runs: from 7 s (105 atoms, 2 k-points) to 26 s (105 atoms, 2×2×2 k-mesh) on 16 vCPUs, summing to 23 min.", "r²SCAN single point, 32 runs (63 atoms, 4 k-points): 21 to 27 s each on 4 vCPUs (AMD EPYC), summing to 12 min.", "r²SCAN DFPT permittivity and Born charges with their ground state (21 atoms, 36 k-points, further k-points of its own for the field's response): 17 s on 16 vCPUs (AMD EPYC).", "phono3py and FourPhonon, phonon Boltzmann transport with three-phonon scattering and randomly sampled four-phonon processes, after a fit of force constants to given forces (21 atoms, 343 three-phonon q-points): 14 min on 16 vCPUs (Intel Xeon).", "Together these used 11 vCPU-hours."]}}